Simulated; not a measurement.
{"material": "P4/nmm BaZrN₂(001) on Pm-3m BaZrO₃(100)", "family": "junctions of semiconductors and insulators", "design": {"substrate": "BaZrO3", "film": "BaZrN2", "fit": 1}, "method": "One abrupt interface between two stoichiometric slabs in vacuum, at 0 K, with the film strained to the substrate. Indices are on the axes of each space group's standard setting. Each crystal was relaxed beforehand in r²SCAN+rVV10 in VASP. The learned potential PET-MAD ranked its faces and endings, and with D3 chose the arrangement, and but for magnetic metals and some other magnets set the film's thinning and inner displacements and each slab's far face, which DFT holds as they are. r²SCAN+rVV10 in our DFT code (PAW, 480 eV, dipole correction) relaxed up to 6 Å on each side of the interface, and the same atoms of each slab alone, for up to three pairs of endings. The values are those of the pair with the highest work of separation less the cost of its two cuts, which is the potential's less what the bare slabs gain in DFT. Band edges are those of the unstrained bulk crystals in HSE06, plus any spin–orbit shift from r²SCAN in VASP, lined up by the atoms' potentials in each slab's middle, and followed to the interface along any field there.", "check_against_measurements": {"summary": "The valence offsets were compared with published measurements on 103 pairs, whatever face was measured, and the conduction offsets on 40, many of them derived from measured gaps. They were 0.91 and 0.93 eV off (root mean square). Half of the valence offsets were within 0.38 eV, but 19 missed by over 1 eV, and the worst by 3.9 eV. Sorted afterwards, those with a face that is said to be made neutral by a partly filled plane, or with a warning of a field, did no better than predicting no change, and those with a gap of over 6 eV were about 1.2 eV off. The work and the dipole are unchecked. About a fifth of the library was added after this comparison: most of its magnets, ordered alloys and semimetals, every crystal of over 24 atoms, and those with Pr, Nd or a noble gas.", "properties": {"valence offset": {"bar": "missed, with a mean error in a change of 0.92 eV, against a bar of 0.35 and 1.76 for predicting no change", "least_change_taken_as_resolved": "0.95 eV"}, "conduction offset": {"bar": "missed, with a mean error in a change of 0.70 eV, against a bar of 0.35 and 1.42 for predicting no change", "least_change_taken_as_resolved": "0.95 eV"}}}, "warnings": ["Nothing tests how far the two crystals would react in time, or whether this interface could be grown. Other faces, endings or oxygen contents can give very different values."], "substrate": {"formula": "BaZrO3", "space_group": "Pm-3m", "lattice_lengths_A": [4.195, 4.195, 4.195], "face": "(100)", "cells_in_the_ending": 1, "outer_planes_before_relaxing": "ZrO₂, BaO at 2.1 Å", "on_the_relaxed_bare_face": "each element's outermost atom lies at a depth of 0.0 Å for O, 0.0 Å for Zr and 1.9 Å for Ba", "hse06_gap_eV": 4.68, "r2scan_rvv10_gap_without_spin_orbit_coupling_eV": 3.74, "spin_orbit_coupling_included": true, "bare_ionisation_energy_eV": 6.45, "bare_electron_affinity_eV": 1.77}, "film": {"formula": "BaZrN2", "space_group": "P4/nmm", "lattice_lengths_A": [4.163, 4.163, 8.362], "face": "(001)", "cells_in_the_ending": 1, "outer_planes_before_relaxing": "BaN, Zr at 2.2 Å, N₂ at 2.9 Å", "on_the_relaxed_bare_face": "each element's outermost atom lies at a depth of 0.0 Å for Ba, 0.2 Å for N and 2.2 Å for Zr", "note": "The lattice lengths are the unstrained crystal's, and the bare levels the strained film's.", "hse06_gap_eV": 1.98, "r2scan_rvv10_gap_without_spin_orbit_coupling_eV": 1.43, "spin_orbit_coupling_included": true, "bare_ionisation_energy_eV": 2.83, "bare_electron_affinity_eV": 0.85}, "fit": "1 cell of BaZrN₂(001) on 1 of BaZrO₃(100), with [010] along [010], in 17.6 Å² and 49 atoms; the film is strained by +0.8% and +0.8% in the plane and −0.6% along its normal", "values": {"valence_offset_eV": 1.61, "conduction_offset_eV": -1.09, "work_of_separation_J_per_m2": 2.95, "shortest_distance_across_A": 2.19, "interface_dipole_eV": -2.0, "alignment": "straddling (type I), with the lower conduction edge in BaZrN₂ and the higher valence edge in BaZrN₂"}, "standard_errors": {}, "definitions": {"valence_offset_eV": "The film's valence edge less the substrate's.", "conduction_offset_eV": "The film's conduction edge less the substrate's.", "work_of_separation_J_per_m2": "The energy to part the interface into two relaxed slabs, with the film still strained.", "shortest_distance_across_A": "The shortest distance between an atom of the substrate and one of the film.", "interface_dipole_eV": "How far joining raises the film's levels against the substrate's, from where a common vacuum level puts them."}, "search": ["the learned potential PET-MAD, with D3's dispersion, relaxed 32 placings of 2 pairs of endings, and has a work of separation of 2.92 J/m² for this one", "BaZrO₃ ends, before relaxing and in one cell of its face, in ZrO₂, BaO at 2.1 Å", "BaZrN₂ ends, before relaxing and in one cell of its face, in BaN, Zr at 2.2 Å, N₂ at 2.9 Å"], "other_endings": ["in the same DFT with BaZrO₃ ending in BaO, ZrO₂ at 2.1 Å, which ranks 1.47 J/m² behind: valence offset +2.02 eV, conduction offset −0.68 eV, dipole −0.02 eV and work of separation 1.49 J/m², with a bare ionisation energy of 4.87 eV for BaZrO₃ and Ba–O nearest across (its joined cell's furthest atom, of Ba, moved 0.12 Å)"], "bonding": "shortest distance across 2.19 Å (N–Zr, the film's atom first); contacts within 1.17 times their covalent radii and 0.7 Å of both atoms' shortest: N–Zr 5.7 per nm² at 2.19 Å, Ba–O 22.7 per nm² at 2.85–2.86 Å", "structure": {"cell_A": [[4.195, 0.0, 0.0], [0.0, 4.195, 0.0], [0.0, 0.0, 57.6]], "symbols": "Ba O Zr O O Ba O Zr O O Ba O Zr O O Ba O Zr O O Ba O Zr O O Ba N Zr N N Zr N Ba Ba N Zr N N Zr N Ba Ba N Zr N N Zr N Ba", "substrate_atoms": 25, "positions_from_the_learned_potential_A": [[0.01, 0.0, 7.27], [2.09, 2.09, 7.12], [2.1, 2.1, 9.16], [4.19, 2.09, 9.18], [2.1, 4.19, 9.18], [0.0, 4.19, 11.33], [2.1, 2.1, 11.31], [2.1, 2.1, 13.4], [0.0, 2.1, 13.4], [2.1, 0.0, 13.4], [0.0, 0.0, 15.49], [2.1, 2.1, 15.49], [2.1, 2.1, 17.59], [0.0, 2.1, 17.59], [2.1, 0.0, 17.59], [0.0, 0.0, 19.69], [2.1, 2.1, 19.69], [2.1, 2.1, 21.78], [0.0, 2.09, 21.79], [2.1, 4.19, 21.79], [0.0, 0.01, 23.84], [2.1, 2.09, 23.88], [2.1, 2.1, 26.0], [0.0, 2.09, 25.97], [2.1, 0.0, 25.97], [2.11, 2.1, 50.48], [0.0, 0.0, 50.17], [0.0, 0.0, 48.19], [0.0, 2.1, 47.47], [2.1, 0.0, 47.47], [2.1, 2.1, 46.76], [2.1, 2.1, 44.78], [0.0, 0.0, 44.61], [2.1, 2.1, 42.07], [0.0, 0.0, 41.89], [0.0, 0.0, 39.9], [0.0, 2.1, 39.18], [2.1, 0.0, 39.18], [2.1, 2.1, 38.46], [2.1, 2.1, 36.47], [0.0, 0.0, 36.3], [2.1, 2.1, 33.76], [0.0, 0.0, 33.58], [0.0, 0.0, 31.6], [0.0, 2.1, 30.89], [2.1, 0.0, 30.89], [2.1, 2.1, 30.17], [2.1, 2.1, 28.21], [0.0, 0.01, 27.89]], "relaxed_positions_A": [[0.01, 0.0, 7.27], [2.09, 2.09, 7.12], [2.1, 2.1, 9.16], [4.19, 2.09, 9.18], [2.1, 4.19, 9.18], [0.0, 4.19, 11.33], [2.1, 2.1, 11.31], [2.1, 2.1, 13.4], [0.0, 2.1, 13.4], [2.1, 0.0, 13.4], [0.0, 0.0, 15.49], [2.1, 2.1, 15.49], [2.1, 2.1, 17.59], [0.0, 2.1, 17.59], [2.1, 0.0, 17.59], [0.0, 0.0, 19.69], [2.1, 2.1, 19.69], [2.1, 2.1, 21.79], [0.0, 2.09, 21.78], [2.1, 4.19, 21.78], [0.0, 0.01, 23.85], [2.1, 2.1, 23.88], [2.1, 2.1, 26.01], [0.0, 2.1, 25.97], [2.1, 0.0, 25.97], [2.11, 2.1, 50.51], [0.0, -0.0, 50.19], [0.0, 0.0, 48.22], [0.0, 2.1, 47.5], [2.1, 0.0, 47.5], [2.1, 2.1, 46.79], [2.1, 2.1, 44.8], [0.0, 0.0, 44.63], [2.1, 2.1, 42.09], [0.0, 0.0, 41.92], [0.0, 0.0, 39.93], [0.0, 2.1, 39.2], [2.1, 0.0, 39.2], [2.1, 2.1, 38.48], [2.1, 2.1, 36.49], [0.0, 0.0, 36.32], [2.1, 2.1, 33.78], [0.0, 0.0, 33.6], [0.0, 0.0, 31.62], [0.0, 2.1, 30.91], [2.1, 0.0, 30.91], [2.1, 2.1, 30.18], [2.1, 2.1, 28.2], [0.0, 0.0, 27.9]], "largest_force_eV_per_A": 0.032}, "run_times": ["structure search with the learned potential PET-MAD and D3 (49 atoms): 94 s on 16 vCPUs (Intel Xeon).", "r²SCAN+rVV10 potentials and edges of a bulk crystal in our DFT code, 2 runs (5 to 8 atoms): 4 to 5 s each on 16 vCPUs (AMD EPYC).", "HSE06 band edges of a bulk crystal in our DFT code, 2 runs (5 to 8 atoms): 5 to 23 s each on 16 vCPUs (AMD EPYC).", "r²SCAN+rVV10 relaxation of a slab in our DFT code, 5 runs (24 to 49 atoms): 17 to 98 s each on 16 vCPUs (AMD EPYC, Intel Xeon).", "r²SCAN+rVV10 single point of a slab in our DFT code, 5 runs (24 to 49 atoms): 11 to 59 s each on 16 vCPUs (AMD EPYC)."]}